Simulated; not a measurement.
{"material": "amorphous Si₈₇La₁₃ oxide", "family": "silicate, aluminate and oxynitride glasses", "design": {"Al": 0, "Mg": 0, "Sr": 0, "La": 13, "Y": 0, "Sc": 0, "Ta": 0, "Ti": 0, "nitrogen": 0}, "nominal_atomic_percent": {"Si": 29.64, "La": 4.43, "O": 65.93}, "method": "One small cell of this glass, which a learned potential quenched from the melt. r²SCAN in the DFT code relaxed the atoms without spin, in a cell whose volume the potential had set, and HSE06 was run on the result. A gap lies between a cell's highest filled and lowest empty levels at Γ, so tail and defect states count. The formation energy is from the elements' crystals and O₂ and N₂ molecules, with no correction. The quench is many orders of magnitude faster than any real melt's, and the glass has no hydrogen or pores, so a deposited film may be denser or lighter. This composition may crystallise or unmix when it is really melted.", "check_against_measurements": "None of these values has been checked against measurements.", "atoms_in_the_cell": {"La": 4, "O": 54, "Si": 24}, "shows_crystalline_order": false, "formation_energy_ev_per_atom": -3.011, "r2scan_gap_ev": 4.637, "hse06_gap_ev": 6.139, "relaxation": {"converged": true, "steps": 8, "energy_change_ev": -0.133, "largest_force_left_ev_per_angstrom": 0.042}, "structure_from_the_learned_potential": {"cubic_cell_side_angstrom": 10.777, "positions_angstrom": {"La": [[1.139, 3.037, 4.272], [3.622, 6.129, 3.389], [5.019, 9.73, 9.459], [6.089, 1.558, 2.544]], "O": [[9.93, 3.253, 10.582], [8.84, 9.515, 2.737], [10.447, 0.786, 7.797], [4.888, 0.218, 7.228], [0.893, 9.471, 6.921], [7.534, 7.368, 8.255], [9.298, 10.358, 5.801], [8.824, 2.734, 8.253], [7.195, 9.668, 9.479], [2.118, 0.49, 10.769], [2.275, 9.115, 4.688], [7.296, 3.55, 10.248], [5.212, 10.278, 1.121], [9.098, 6.196, 6.518], [8.841, 7.775, 10.451], [3.732, 5.485, 0.691], [0.838, 2.086, 1.611], [9.874, 5.738, 4.099], [4.117, 10.543, 3.429], [9.45, 2.169, 5.689], [10.135, 6.927, 1.711], [3.561, 2.734, 0.487], [10.596, 4.268, 2.319], [4.384, 7.548, 9.787], [5.313, 2.991, 7.397], [7.523, 7.442, 1.997], [7.354, 1.058, 4.412], [1.723, 10.385, 2.426], [2.226, 4.817, 7.865], [0.003, 7.818, 5.237], [1.742, 2.593, 9.285], [8.174, 7.738, 4.561], [0.458, 3.169, 7.032], [2.932, 2.297, 7.016], [7.968, 1.006, 1.537], [6.274, 9.231, 3.376], [4.737, 4.962, 9.053], [6.245, 3.815, 1.922], [9.816, 0.941, 3.48], [8.953, 5.193, 8.931], [2.306, 7.188, 6.483], [2.262, 4.869, 5.223], [2.081, 1.071, 4.561], [6.85, 5.049, 7.311], [1.508, 6.289, 2.951], [1.48, 4.343, 0.424], [6.159, 5.899, 0.17], [10.37, 10.724, 0.999], [8.405, 5.291, 0.948], [4.403, 5.465, 6.53], [9.476, 9.123, 8.227], [4.08, 1.379, 9.212], [4.126, 8.048, 2.358], [2.93, 3.941, 2.683]], "Si": [[8.87, 0.87, 4.847], [9.454, 6.905, 5.131], [6.947, 4.583, 0.713], [9.195, 0.189, 2.118], [1.875, 3.236, 7.818], [4.373, 1.663, 7.566], [2.95, 4.122, 1.094], [0.231, 3.475, 0.956], [1.079, 0.481, 1.256], [8.684, 6.894, 1.004], [9.932, 2.204, 7.241], [4.906, 9.426, 2.461], [5.331, 4.607, 7.593], [10.772, 5.881, 2.74], [8.751, 3.697, 9.55], [10.182, 10.091, 7.167], [2.528, 10.498, 3.845], [8.26, 8.543, 9.137], [8.111, 5.946, 7.759], [1.39, 8.385, 5.833], [4.714, 6.069, 10.257], [2.759, 5.618, 6.546], [7.696, 8.499, 3.205], [2.85, 1.801, 10.148]]}}, "structure_relaxed_by_dft": {"cubic_cell_side_angstrom": 10.777, "positions_angstrom": {"La": [[1.115, 3.0, 4.265], [3.552, 6.205, 3.464], [4.978, 9.718, 9.462], [6.151, 1.556, 2.543]], "O": [[9.979, 3.331, 10.542], [8.92, 9.533, 2.758], [10.448, 0.737, 7.812], [4.765, 0.19, 7.229], [0.911, 9.439, 6.919], [7.492, 7.349, 8.225], [9.354, 10.356, 5.774], [8.804, 2.674, 8.27], [7.16, 9.654, 9.435], [2.176, 0.48, 10.774], [2.216, 9.096, 4.65], [7.326, 3.514, 10.268], [5.148, 10.31, 1.109], [9.016, 6.146, 6.455], [8.805, 7.769, 10.406], [3.805, 5.476, 0.734], [0.885, 2.125, 1.56], [9.756, 5.779, 4.012], [4.12, 10.515, 3.471], [9.518, 2.15, 5.706], [10.175, 6.928, 1.621], [3.57, 2.729, 0.585], [10.614, 4.278, 2.307], [4.393, 7.5, 9.742], [5.311, 2.949, 7.363], [7.575, 7.47, 1.987], [7.431, 1.071, 4.406], [1.744, 10.452, 2.438], [2.169, 4.852, 7.923], [10.728, 7.781, 5.271], [1.776, 2.625, 9.381], [8.134, 7.801, 4.562], [0.428, 3.175, 7.155], [2.902, 2.329, 7.095], [8.028, 1.011, 1.535], [6.333, 9.34, 3.29], [4.698, 4.887, 9.062], [6.275, 3.813, 1.918], [9.899, 0.972, 3.474], [8.91, 5.169, 8.877], [2.317, 7.16, 6.394], [2.157, 4.795, 5.277], [2.109, 1.069, 4.6], [6.785, 5.034, 7.297], [1.436, 6.35, 3.049], [1.537, 4.406, 0.453], [6.203, 5.871, 0.091], [10.404, 10.75, 0.979], [8.419, 5.293, 0.94], [4.329, 5.403, 6.529], [9.439, 9.073, 8.167], [4.134, 1.434, 9.259], [4.209, 8.028, 2.393], [2.949, 3.995, 2.743]], "Si": [[8.934, 0.871, 4.832], [9.382, 6.914, 5.097], [6.968, 4.572, 0.707], [9.254, 0.205, 2.123], [1.854, 3.26, 7.904], [4.341, 1.651, 7.593], [2.987, 4.144, 1.147], [0.276, 3.526, 0.926], [1.114, 0.508, 1.237], [8.695, 6.894, 0.966], [9.941, 2.164, 7.276], [4.911, 9.447, 2.453], [5.281, 4.556, 7.589], [10.737, 5.9, 2.718], [8.748, 3.687, 9.53], [10.195, 10.054, 7.154], [2.537, 10.5, 3.862], [8.215, 8.529, 9.097], [8.05, 5.93, 7.725], [1.356, 8.356, 5.806], [4.724, 6.04, 10.24], [2.689, 5.574, 6.563], [7.723, 8.55, 3.174], [2.907, 1.818, 10.207]]}}, "run_times": ["a learned potential's quench at 7 K/ps in LAMMPS, 4 melts to a run, 4 runs (399 to 402 atoms): 6,590 to 6,943 s each on 4 vCPUs (AMD EPYC).", "a learned potential's quench of 6 small cells in LAMMPS (82 atoms): 232 s on 4 vCPUs (AMD EPYC).", "r²SCAN relaxation, 6 runs (80 to 82 atoms): 36 to 86 s each on 16 vCPUs (Intel Xeon).", "r²SCAN single point, 6 runs (80 to 82 atoms): 8 to 12 s each on 16 vCPUs (Intel Xeon).", "HSE06 single point, 6 runs (80 to 82 atoms): 23 to 28 s each on 16 vCPUs (Intel Xeon)."]}